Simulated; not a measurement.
{"material": "amorphous Si₇₄Al₁₈Y₈ oxide", "family": "silicate, aluminate and oxynitride glasses", "design": {"Al": 18, "Mg": 0, "Sr": 0, "La": 0, "Y": 8, "Sc": 0, "Ta": 0, "Ti": 0, "nitrogen": 0}, "nominal_atomic_percent": {"Si": 25.78, "Al": 6.27, "Y": 2.79, "O": 65.16}, "method": "One small cell of this glass, which a learned potential quenched from the melt. r²SCAN in the DFT code relaxed the atoms without spin, in a cell whose volume the potential had set, and HSE06 was run on the result. A gap lies between a cell's highest filled and lowest empty levels at Γ, so tail and defect states count. The formation energy is from the elements' crystals and O₂ and N₂ molecules, with no correction. The quench is many orders of magnitude faster than any real melt's, and the glass has no hydrogen or pores, so a deposited film may be denser or lighter. This composition may crystallise or unmix when it is really melted.", "check_against_measurements": "None of these values has been checked against measurements.", "atoms_in_the_cell": {"Al": 6, "O": 52, "Si": 20, "Y": 2}, "shows_crystalline_order": false, "formation_energy_ev_per_atom": -3.002, "r2scan_gap_ev": 5.226, "hse06_gap_ev": 6.342, "relaxation": {"converged": true, "steps": 8, "energy_change_ev": -0.105, "largest_force_left_ev_per_angstrom": 0.014}, "structure_from_the_learned_potential": {"cubic_cell_side_angstrom": 10.496, "positions_angstrom": {"Al": [[10.119, 2.042, 0.631], [4.323, 1.223, 2.008], [2.857, 3.873, 2.966], [4.667, 8.662, 7.189], [6.191, 8.784, 10.268], [7.495, 2.554, 4.707]], "O": [[4.733, 9.013, 9.086], [8.204, 0.929, 8.509], [4.632, 0.163, 3.435], [2.12, 9.417, 9.701], [2.387, 4.949, 6.952], [4.098, 0.045, 0.712], [5.782, 7.879, 1.273], [8.489, 6.714, 7.208], [6.804, 3.882, 3.725], [0.086, 1.892, 2.259], [0.461, 0.838, 10.233], [6.05, 2.003, 9.646], [8.297, 7.365, 1.685], [7.209, 7.808, 9.266], [1.592, 3.134, 8.508], [6.019, 7.49, 6.914], [5.532, 2.487, 1.872], [6.855, 3.358, 6.22], [10.35, 5.009, 7.464], [0.142, 7.976, 2.741], [1.912, 8.795, 4.589], [2.218, 5.222, 10.245], [9.175, 2.471, 4.625], [4.985, 9.739, 5.796], [1.612, 10.208, 2.404], [9.747, 0.62, 6.371], [1.594, 4.867, 2.357], [7.998, 9.257, 7.107], [2.626, 3.901, 4.649], [10.257, 9.615, 8.401], [3.77, 0.843, 8.718], [10.358, 6.172, 0.764], [4.388, 4.631, 2.696], [1.052, 1.122, 4.506], [4.634, 1.951, 5.566], [6.374, 6.933, 3.553], [4.653, 3.192, 7.877], [2.831, 7.931, 2.319], [2.749, 2.071, 2.531], [0.592, 7.167, 6.189], [4.797, 4.726, 5.839], [0.666, 2.862, 6.253], [9.096, 5.631, 5.087], [6.987, 10.28, 0.112], [10.234, 8.763, 0.317], [3.005, 8.22, 6.984], [3.539, 2.897, 10.256], [6.81, 0.96, 4.65], [8.435, 2.089, 0.31], [6.607, 5.212, 1.52], [3.073, 6.581, 5.027], [0.689, 3.533, 0.321]], "Si": [[2.139, 3.627, 9.905], [2.077, 7.708, 5.791], [1.094, 4.0, 7.251], [6.818, 6.774, 1.959], [4.554, 2.201, 9.138], [1.332, 1.205, 2.937], [1.586, 8.686, 2.979], [3.59, 10.075, 9.745], [5.249, 3.216, 6.394], [10.361, 1.774, 5.412], [1.035, 5.122, 0.917], [7.44, 7.848, 7.693], [0.529, 9.797, 9.822], [5.839, 3.998, 2.387], [9.064, 10.384, 7.614], [9.859, 7.603, 1.364], [9.824, 6.149, 6.41], [7.437, 1.18, 9.948], [5.286, 0.574, 4.916], [3.191, 5.043, 5.572]], "Y": [[6.976, 5.663, 5.289], [4.586, 8.317, 3.31]]}}, "structure_relaxed_by_dft": {"cubic_cell_side_angstrom": 10.496, "positions_angstrom": {"Al": [[10.098, 2.051, 0.662], [4.332, 1.201, 2.027], [2.863, 3.87, 2.965], [4.639, 8.663, 7.213], [6.216, 8.776, 10.269], [7.489, 2.502, 4.69]], "O": [[4.729, 9.012, 9.11], [8.228, 0.949, 8.57], [4.632, 0.113, 3.442], [2.103, 9.421, 9.722], [2.354, 5.008, 6.912], [4.079, 0.049, 0.723], [5.822, 7.847, 1.271], [8.456, 6.765, 7.101], [6.81, 3.854, 3.718], [0.109, 1.94, 2.284], [0.418, 0.833, 10.263], [6.036, 1.998, 9.64], [8.324, 7.318, 1.704], [7.245, 7.83, 9.251], [1.581, 3.161, 8.453], [6.01, 7.53, 6.929], [5.543, 2.453, 1.892], [6.849, 3.33, 6.201], [10.355, 5.098, 7.508], [0.182, 7.934, 2.755], [1.975, 8.797, 4.569], [2.232, 5.215, 10.237], [9.163, 2.407, 4.573], [4.951, 9.737, 5.823], [1.57, 10.211, 2.416], [9.775, 0.672, 6.431], [1.611, 4.878, 2.349], [7.979, 9.318, 7.12], [2.611, 3.924, 4.643], [10.235, 9.596, 8.43], [3.763, 0.82, 8.718], [10.399, 6.178, 0.74], [4.401, 4.606, 2.701], [1.062, 1.138, 4.541], [4.625, 1.944, 5.53], [6.384, 6.877, 3.548], [4.634, 3.162, 7.848], [2.844, 7.951, 2.28], [2.768, 2.059, 2.563], [0.589, 7.184, 6.114], [4.794, 4.71, 5.828], [0.578, 2.989, 6.191], [9.144, 5.556, 5.088], [6.971, 10.282, 0.123], [10.231, 8.772, 0.358], [2.971, 8.23, 7.009], [3.512, 2.895, 10.216], [6.804, 0.911, 4.673], [8.4, 2.096, 0.392], [6.623, 5.174, 1.509], [3.123, 6.607, 5.026], [0.691, 3.536, 0.296]], "Si": [[2.121, 3.636, 9.854], [2.088, 7.717, 5.783], [1.064, 4.062, 7.222], [6.838, 6.728, 1.961], [4.542, 2.188, 9.126], [1.33, 1.216, 2.959], [1.6, 8.69, 2.97], [3.576, 10.069, 9.762], [5.243, 3.196, 6.366], [10.351, 1.792, 5.415], [1.064, 5.118, 0.906], [7.44, 7.896, 7.675], [0.508, 9.798, 9.844], [5.847, 3.972, 2.385], [9.065, 10.414, 7.65], [9.883, 7.582, 1.381], [9.83, 6.169, 6.393], [7.427, 1.193, 9.984], [5.274, 0.549, 4.925], [3.205, 5.057, 5.548]], "Y": [[7.036, 5.624, 5.297], [4.583, 8.288, 3.31]]}}, "run_times": ["a learned potential's quench at 7 K/ps in LAMMPS, 4 melts to a run, 4 runs (399 atoms): 3,601 to 5,093 s each on 4 vCPUs (AMD EPYC).", "a learned potential's quench of 6 small cells in LAMMPS (80 atoms): 253 s on 4 vCPUs (AMD EPYC).", "r²SCAN relaxation, 6 runs (78 to 80 atoms): 27 to 56 s each on 16 vCPUs (AMD EPYC, Intel Xeon).", "r²SCAN single point, 6 runs (78 to 80 atoms): 6 to 12 s each on 16 vCPUs (AMD EPYC, Intel Xeon).", "HSE06 single point, 6 runs (78 to 80 atoms): 12 to 24 s each on 16 vCPUs (AMD EPYC, Intel Xeon)."]}